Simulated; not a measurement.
{"formula": "MnSb2Te4", "space_group": "C2/m", "property": "orbital make-up of the electronic states", "method": {"name": "r²SCAN+rVV10, with Löwdin's projections of the states", "program": "our DFT code", "known_error": "In our tests on 61 crystals, our DFT code and VASP agreed within 0.05 eV on a centre and 1 point on a share nine times in ten, but another choice of orbitals often changes a share by 10 to 60% of itself, and typically moves a centre by 0.1 eV, or by 0.3 for an early metal's d and 0.7 for a metal's p."}, "notes": ["Our DFT code projects the states on free atoms' orbitals, made orthogonal by Löwdin's method, and our own script averages over energy, so counts and shares are approximate.", "A shell's centre is the mean energy of the middle 80% of its filled states, over all its element's atoms, and its marks are the means around their 10% and 90% points. Its count includes its share of the bonds, so a formally empty shell has one too.", "Energies are from the valence-band top, and states are counted down to −12 eV, or −17 for Sb 5s, Sb 5p, Te 5s and Te 5p. A shell may have gaps between its marks, so its centre is a mean and needn't be a level. Weight in a distant band can pull a mark far out, and the centre too.", "The shares of the highest filled and the lowest empty state are means over any states that are degenerate with them. Those within 0.3 eV can differ, since a flatter band nearby can outweigh that state.", "The rest of the states lies in shells that aren't named, such as most elements' outer s, or in no orbital, as between the atoms. Most metals' empty p shells aren't projected on, so their neighbours' counts and shares take in part of that weight.", "These states are calculated without spin–orbit coupling, which would split Sb 5p and Te 5p.", "The remaining notes are on the crystal's structure and ground state.", "Without a U, the gap in r²SCAN+rVV10 of a compound with moments on an open d shell can be several times too narrow.", "r²SCAN+rVV10 can choose the wrong magnetic order, or give one to a crystal that really has none."], "caution": "The crystal's structure or ground state is in some doubt; see the notes after the results.", "structure": {"cell": {"a": 14.109, "b": 4.247, "c": 16.138, "beta": 115.37}, "sites": [["Mn", "2a", 0, 0, 0], ["Mn", "2d", 0, 0.5, 0.5], ["Sb", "4i", 0.1507, 0, 0.3789], ["Sb", "4i", 0.2229, 0, 0.8666], ["Te", "4i", 0.1571, 0, 0.5601], ["Te", "4i", 0.1601, 0, 0.1777], ["Te", "4i", 0.3866, 0, 0.0476], ["Te", "4i", 0.4906, 0, 0.3187]], "relaxed_in": "r²SCAN+rVV10", "starting_structure": "a guess, made by putting other elements into another crystal's structure, and relaxing or resizing it with learned potentials"}, "values": {"filled_shells": {"Mn 3d": {"electrons_per_atom": 5.4, "centre_eV": -3.41, "lower_mark_eV": -4.3, "upper_mark_eV": -1.6}, "Sb 5s": {"electrons_per_atom": 1.9, "centre_eV": -9.06, "lower_mark_eV": -12.5, "upper_mark_eV": -2.5}, "Sb 5p": {"electrons_per_atom": 2.7, "centre_eV": null, "lower_mark_eV": null, "upper_mark_eV": -1.7}, "Te 5s": {"electrons_per_atom": 1.9, "centre_eV": -11.21, "lower_mark_eV": -12.6, "upper_mark_eV": -7.2}, "Te 5p": {"electrons_per_atom": 4.4, "centre_eV": -2.75, "lower_mark_eV": -5.5, "upper_mark_eV": -0.8}}, "shares_within_0.3_eV_of_the_valence_band_top_percent": {"Te 5p": 71, "Mn 3d": 11, "Sb 5s": 8, "Sb 5p": 6, "Te 5s": 1, "the rest": 3}, "shares_within_0.3_eV_of_the_conduction_band_bottom_percent": {"Sb 5p": 49, "Te 5p": 27, "Mn 3d": 8, "Te 5s": 4, "Sb 5s": 1, "the rest": 10}, "shares_of_the_highest_filled_state_percent": {"Te 5p": 74, "Sb 5s": 11, "Mn 3d": 10, "Sb 5p": 2, "the rest": 2}, "shares_of_the_lowest_empty_state_percent": {"Sb 5p": 59, "Te 5p": 18, "Te 5s": 12, "the rest": 10}}, "ground_state": {"method": "r²SCAN+rVV10", "program": "our DFT code", "energy_above_hull_meV_per_atom": 15, "magnetic_order": "antiferromagnetic"}, "notes_on_the_results": {"notes": ["Part of Sb 5p lies far down, among the s bands, which pull its lower mark down to −9.4 eV, and can pull its centre too, which comes out at −3.93 eV, so neither is given as a value.", "The remaining notes are on the crystal's structure and ground state.", "Another structure of this formula, one built by analogy in space group R-3m, lies 7 meV per atom below the crystal."]}, "run_times": {"this_property": ["Our DFT code, r²SCAN+rVV10 single point with density of states (28 atoms, 63 k-points, 260-point k-mesh for the density of states, spin-polarised): 16 min on 16 vCPUs (AMD EPYC)."]}}